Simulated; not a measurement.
{"formula": "La2InN3", "space_group": "C2/c", "property": "effective masses", "method": {"name": "r²SCAN without spin–orbit coupling or phonons, as the bare bands' conductivity masses, averaged over each edge's carriers at 300 K", "program": "The DFT code and BoltzTraP2 26.3.1", "known_error": "In our tests against HSE06 with spin–orbit coupling, r²SCAN's mean masses were 8% off for the electrons of 12 semiconductors and 13% off for the holes of nine, which were mostly too light."}, "notes": ["A carrier's mass is the harmonic mean over directions.", "The distance to the next band is the least at one k-point, among the states within 0.1 eV of the edge.", "The remaining notes are on the crystal's structure and ground state.", "The gap in r²SCAN is typically 20 to 30% too narrow, by our tests."], "structure": {"cell": {"a": 5.991, "b": 11.255, "c": 12.42, "beta": 94.38}, "sites": [["La", "8f", 0.2175, 0.1112, 0.4254], ["La", "8f", 0.2311, 0.2064, 0.8561], ["In", "8f", 0.2189, 0.497, 0.3391], ["N", "4e", 0, 0.6227, 0.25], ["N", "4e", 0, 0.9662, 0.25], ["N", "8f", 0.148, 0.3155, 0.3845], ["N", "8f", 0.1854, 0.1073, 0.023]], "relaxed_in": "r²SCAN", "starting_structure": "a guess, made by putting other elements into another crystal's structure, and relaxing or resizing it with learned potentials"}, "values": {"electron_mass_mₑ": 0.9, "electron_masses_by_direction_mₑ": {"along b": 0.78, "at 26° from the normal to the bc plane": 0.81, "along [10−1]": 1.2}, "electron_density_of_states_mass_mₑ": 0.92, "effective_density_of_conduction_states_at_300_K_per_cm3": 2.2e+19, "conduction_bottom_at": "Γ", "distance_to_the_next_conduction_band_eV": 0.18, "hole_mass_mₑ": 2.1, "hole_masses_by_direction_mₑ": {"at 18° from a": 1.4, "at 18° from the normal to the ab plane": 1.9, "along b": 4.1}, "hole_density_of_states_mass_mₑ": 4.1, "effective_density_of_valence_states_at_300_K_per_cm3": 2e+20, "valence_top_at": "Γ", "distance_to_the_next_valence_band_eV": 0.0}, "ground_state": {"method": "r²SCAN", "program": "dft", "energy_above_hull_meV_per_atom": 40, "magnetic_order": "none"}, "run_times": {"this_property": ["r²SCAN single point with band energies, 6 runs (24 atoms, 24 k-points): from 17 s (bands at 44 k-points) to 77 s (bands at 320 k-points) on 16 vCPUs (AMD EPYC), summing to 4.5 min.", "BoltzTraP2, band interpolation and Boltzmann transport (24 atoms, 10 bands, 628 irreducible k-points): 26 s on 4 vCPUs (Intel Xeon).", "Together these used 74 vCPU-minutes."]}}